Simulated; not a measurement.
{"material": "P-6m2 TaN(10-10) on P4₂/mnm GeO₂(100)", "family": "metals on semiconductors and insulators", "design": {"substrate": "GeO2", "film": "TaN P-6m2", "fit": 1}, "method": "One abrupt interface between two stoichiometric slabs in vacuum, at 0 K, with the film strained to the substrate. Indices are on the axes of each space group's standard setting. Each crystal was relaxed beforehand in r²SCAN+rVV10 in VASP. The learned potential PET-MAD ranked its faces and endings, and with D3 chose the arrangement, and but for magnetic metals and some other magnets set the film's thinning and inner displacements and each slab's far face, which DFT holds as they are. r²SCAN+rVV10 in our DFT code (PAW, 480 eV, dipole correction) relaxed up to 6 Å on each side of the interface, and the same atoms of each slab alone, for up to three pairs of endings. The values are those of the pair with the highest work of separation less the cost of its two cuts, which is the potential's less what the bare slabs gain in DFT. Band edges are those of the unstrained bulk crystals in HSE06, plus any spin–orbit shift from r²SCAN in VASP, lined up by the atoms' potentials in each slab's middle, and followed to the interface along any field there.", "check_against_measurements": {"summary": "The barriers were compared with published measurements on 249 pairs, whatever face was measured and with a pair's two barriers related by its measured gap, and were 0.45 eV off for electrons and 0.53 for holes (root mean square), with the largest misses on wide gaps. Their differences between two substrates under one metal beat predicting none, though for electrons only narrowly without the gaps of over 5 eV, but those between two metals on one substrate didn't: they were 0.44 eV off against 0.38, though 70% of those measured at 0.2 eV or more had the right sign. The works were compared with those of 62 pairs, mostly from liquid drops on ceramics or glass and then raised by 28% (the median by which the solid metals' calculated surface energies exceed their liquids' measured surface tensions), and were 0.76 J/m² too high on average, most of all on nitrides, SiC and diamond, and their differences were worse than predicting none (1.04 against 0.54 J/m²). The dipole is unchecked. Where two metals' barriers were calculated to differ by 0.65 eV or more, the measured difference was typically a third of that, so a ranking of metals is the calculation's, and may not hold in real contacts. The 25 electron barriers that were calculated at 0.6 eV or less, with 1.5 eV or more for holes, were 0.5 eV too low on average. About a fifth of the library was added after this comparison: most of its magnets, ordered alloys and semimetals, every crystal of over 24 atoms, and those with Pr, Nd or a noble gas. Eleven electron barriers with those metals, seven of them Cr's, were then 0.77 eV off, or 0.43 without Cr on BN, which was 2.2 eV too low. Three more were stopped unfinished.", "properties": {"electron barrier": {"bar": "missed, with an error in a change of substrate of 0.63 eV, against a bar of 0.40 and 1.31 for predicting no change", "least_change_taken_as_resolved": "0.65 eV"}, "hole barrier": {"bar": "missed, with an error in a change of substrate of 0.80 eV, against a bar of 0.40 and 1.71 for predicting no change", "least_change_taken_as_resolved": "0.8 eV"}}, "failed": {"a barrier's change between two metals on one substrate": "an error of 0.44 eV, against a bar of 0.40 and 0.38 for predicting no change", "work of separation": "an error in a change of 1.04 J/m², against a bar of 0.45 and 0.54 for predicting no change"}}, "known_limit": "Against measurements of liquid metals on crystals with a gap, this method's works of separation did worse than predicting no change. They are those of ideal, clean faces, and can be many times the measured ones, above all on diamond, SiC and nitrides.", "warnings": ["Nothing tests how far the two crystals would react in time, or whether this interface could be grown. Other faces, endings or oxygen contents can give very different values."], "substrate": {"formula": "GeO2", "space_group": "P4_2/mnm", "lattice_lengths_A": [4.4, 4.4, 2.875], "face": "(100)", "cells_in_the_ending": 1, "outer_planes_before_relaxing": "O, Ge at 0.9 Å, O at 1.7 Å, O at 2.2 Å", "on_the_relaxed_bare_face": "each element's outermost atom lies at a depth of 0.0 Å for O and 1.0 Å for Ge", "hse06_gap_eV": 3.75, "r2scan_rvv10_gap_without_spin_orbit_coupling_eV": 2.51, "spin_orbit_coupling_included": true, "bare_ionisation_energy_eV": 9.57, "bare_electron_affinity_eV": 5.82}, "film": {"formula": "TaN", "space_group": "P-6m2", "lattice_lengths_A": [2.931, 2.931, 2.881], "face": "(10-10)", "cells_in_the_ending": 1, "outer_planes_before_relaxing": "N, Ta at 0.8 Å, N at 2.5 Å", "on_the_relaxed_bare_face": "each element's outermost atom lies at a depth of 0.0 Å for N and 0.6 Å for Ta", "note": "The lattice lengths are the unstrained crystal's, and the bare levels the strained film's.", "bare_work_function_eV": 5.46}, "fit": "3 cells of TaN(10-10) on 2 of GeO₂(100), with [0001] along [001], in 25.3 Å² and 78 atoms; the film is strained by +0.1% and −0.2% in the plane and +0.1% along its normal", "values": {"electron_barrier_eV": 0.9, "hole_barrier_eV": 2.85, "work_of_separation_J_per_m2": 1.28, "shortest_distance_across_A": 2.05, "interface_dipole_eV": -1.26}, "standard_errors": {}, "definitions": {"electron_barrier_eV": "The substrate's conduction edge less the Fermi level.", "hole_barrier_eV": "The Fermi level less the substrate's valence edge.", "work_of_separation_J_per_m2": "The energy to part the interface into two relaxed slabs, with the film still strained.", "shortest_distance_across_A": "The shortest distance between an atom of the substrate and one of the film.", "interface_dipole_eV": "How far joining raises the film's levels against the substrate's, from where a common vacuum level puts them."}, "search": ["the learned potential PET-MAD, with D3's dispersion, relaxed 32 placings, and has a work of separation of 1.18 J/m² for this one", "GeO₂ ends, before relaxing and in one cell of its face, in O, Ge at 0.9 Å, O at 1.7 Å, O at 2.2 Å", "TaN ends, before relaxing and in one cell of its face, in N, Ta at 0.8 Å, N at 2.5 Å"], "other_endings": [], "bonding": "shortest distance across 2.05 Å (N–Ge, the film's atom first); contacts within 1.17 times their covalent radii and 0.7 Å of both atoms' shortest: N–Ge 4.0 per nm² at 2.05 Å, Ta–O 7.9 per nm² at 2.11–2.12 Å", "structure": {"cell_A": [[2.875, 0.0, 0.0], [0.0, 8.799, 0.0], [0.0, 0.0, 43.2]], "symbols": "O Ge O O Ge O O Ge O O Ge O O Ge O O Ge O O Ge O O Ge O O Ge O O Ge O O Ge O O Ge O O Ge O O Ge O O Ge O O Ge O Ta N Ta N Ta N Ta N Ta N Ta N Ta N Ta N Ta N Ta N Ta N Ta N Ta N Ta N Ta N", "substrate_atoms": 48, "positions_from_the_learned_potential_A": [[2.87, 1.6, 6.88], [1.44, 2.12, 7.86], [0.0, 3.2, 8.63], [1.44, 0.92, 9.24], [0.0, 0.0, 10.05], [1.44, 3.54, 10.9], [2.88, 1.34, 11.41], [1.44, 2.2, 12.26], [0.0, 3.06, 13.11], [1.44, 0.86, 13.6], [0.0, 0.0, 14.46], [1.44, 3.54, 15.31], [0.0, 1.34, 15.8], [1.44, 2.2, 16.66], [0.0, 3.06, 17.51], [1.44, 0.86, 18.0], [0.0, 0.0, 18.86], [1.44, 3.56, 19.67], [2.87, 1.36, 20.16], [1.44, 2.24, 20.97], [2.87, 3.14, 21.78], [1.44, 0.96, 22.32], [0.0, 0.16, 23.23], [1.44, 2.97, 23.91], [2.87, 6.0, 6.88], [1.44, 6.52, 7.86], [0.0, 7.6, 8.63], [1.44, 5.32, 9.24], [0.0, 4.4, 10.05], [1.44, 7.94, 10.9], [2.88, 5.74, 11.41], [1.44, 6.6, 12.26], [0.0, 7.46, 13.11], [1.44, 5.26, 13.6], [0.0, 4.4, 14.46], [1.44, 7.94, 15.31], [0.0, 5.74, 15.8], [1.44, 6.6, 16.66], [0.0, 7.46, 17.51], [1.44, 5.26, 18.0], [0.0, 4.4, 18.86], [1.44, 7.93, 19.75], [0.0, 5.68, 20.36], [1.44, 6.6, 21.16], [2.88, 7.47, 21.99], [1.44, 5.23, 22.81], [2.88, 4.11, 23.37], [1.44, 8.17, 24.04], [1.44, 2.66, 36.32], [2.87, 4.13, 35.48], [1.44, 4.12, 33.8], [2.87, 5.59, 32.95], [1.43, 2.66, 31.26], [2.87, 4.12, 30.42], [1.44, 4.09, 28.71], [2.87, 5.57, 27.96], [1.44, 5.64, 26.23], [0.0, 4.29, 25.42], [1.44, 8.53, 36.32], [2.87, 1.19, 35.48], [1.44, 1.19, 33.8], [2.87, 2.66, 32.95], [1.43, 8.52, 31.26], [2.87, 1.19, 30.42], [1.44, 1.2, 28.69], [2.87, 2.65, 27.81], [1.44, 2.66, 25.94], [0.0, 1.14, 25.29], [1.44, 5.59, 36.32], [2.87, 7.06, 35.48], [1.44, 7.06, 33.8], [2.87, 8.52, 32.95], [1.43, 5.59, 31.26], [2.87, 7.06, 30.42], [1.44, 7.06, 28.75], [2.87, 8.54, 27.89], [1.44, 8.48, 26.1], [0.0, 6.99, 25.68]], "relaxed_positions_A": [[2.87, 1.6, 6.88], [1.44, 2.12, 7.86], [0.0, 3.2, 8.63], [1.44, 0.92, 9.24], [0.0, 0.0, 10.05], [1.44, 3.54, 10.9], [2.88, 1.34, 11.41], [1.44, 2.2, 12.26], [0.0, 3.06, 13.11], [1.44, 0.86, 13.6], [0.0, 0.0, 14.46], [1.44, 3.54, 15.31], [0.0, 1.34, 15.8], [1.44, 2.2, 16.66], [0.0, 3.06, 17.51], [1.44, 0.86, 18.0], [0.0, 0.0, 18.86], [1.44, 3.55, 19.65], [2.88, 1.38, 20.14], [1.44, 2.25, 20.97], [2.88, 3.15, 21.76], [1.44, 0.95, 22.28], [0.0, 0.11, 23.16], [1.44, 3.02, 23.9], [2.87, 6.0, 6.88], [1.44, 6.52, 7.86], [0.0, 7.6, 8.63], [1.44, 5.32, 9.24], [0.0, 4.4, 10.05], [1.44, 7.94, 10.9], [2.88, 5.74, 11.41], [1.44, 6.6, 12.26], [0.0, 7.46, 13.11], [1.44, 5.26, 13.6], [0.0, 4.4, 14.46], [1.44, 7.94, 15.31], [0.0, 5.74, 15.8], [1.44, 6.6, 16.66], [0.0, 7.46, 17.51], [1.44, 5.26, 18.0], [0.0, 4.4, 18.86], [1.44, 7.91, 19.74], [0.0, 5.68, 20.33], [1.44, 6.55, 21.17], [2.88, 7.45, 21.97], [1.44, 5.26, 22.75], [2.87, 4.12, 23.38], [1.44, 8.25, 24.06], [1.44, 2.78, 36.34], [2.87, 4.24, 35.5], [1.44, 4.24, 33.82], [2.87, 5.71, 32.97], [1.44, 2.78, 31.28], [2.88, 4.24, 30.44], [1.44, 4.21, 28.73], [2.88, 5.69, 27.95], [1.44, 5.75, 26.24], [-0.0, 4.39, 25.41], [1.44, 8.64, 36.34], [2.87, 1.31, 35.5], [1.44, 1.31, 33.82], [2.87, 2.77, 32.97], [1.44, 8.64, 31.28], [2.88, 1.31, 30.44], [1.44, 1.33, 28.72], [2.88, 2.78, 27.82], [1.44, 2.77, 26.0], [-0.0, 1.27, 25.43], [1.44, 5.71, 36.34], [2.87, 7.18, 35.5], [1.44, 7.18, 33.82], [2.87, 8.64, 32.97], [1.44, 5.71, 31.28], [2.88, 7.17, 30.44], [1.44, 7.18, 28.77], [2.88, 8.67, 27.91], [1.44, 8.63, 26.15], [-0.0, 7.12, 25.73]], "largest_force_eV_per_A": 0.137}, "run_times": ["structure search with the learned potential PET-MAD and D3 (78 atoms): 202 s on 16 vCPUs (AMD EPYC).", "r²SCAN+rVV10 potentials and edges of a bulk crystal in our DFT code (6 atoms): 4 s on 16 vCPUs (AMD EPYC).", "HSE06 band edges of a bulk crystal in our DFT code (6 atoms): 5 s on 16 vCPUs (AMD EPYC).", "r²SCAN+rVV10 relaxation of a slab in our DFT code, 3 runs (30 to 78 atoms): 30 to 251 s each on 16 vCPUs (AMD EPYC).", "r²SCAN+rVV10 single point of a slab in our DFT code, 3 runs (30 to 78 atoms): 18 to 147 s each on 16 vCPUs (AMD EPYC, Intel Xeon)."]}